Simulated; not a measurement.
{"material": "P2₁/c Pt₅Se₄(001) on Fm-3m CaF₂(110)", "family": "metals on semiconductors and insulators", "design": {"substrate": "CaF2", "film": "Pt5Se4", "fit": 1}, "method": "One abrupt interface between two stoichiometric slabs in vacuum, at 0 K, with the film strained to the substrate. Indices are on the axes of each space group's standard setting. Each crystal was relaxed beforehand in r²SCAN+rVV10 in VASP. The learned potential PET-MAD ranked its faces and endings, and with D3 chose the arrangement, and but for magnetic metals and some other magnets set the film's thinning and inner displacements and each slab's far face, which DFT holds as they are. r²SCAN+rVV10 in our DFT code (PAW, 480 eV, dipole correction) relaxed up to 6 Å on each side of the interface, and the same atoms of each slab alone, for up to three pairs of endings. The values are those of the pair with the highest work of separation less the cost of its two cuts, which is the potential's less what the bare slabs gain in DFT. Band edges are those of the unstrained bulk crystals in HSE06, plus any spin–orbit shift from r²SCAN in VASP, lined up by the atoms' potentials in each slab's middle, and followed to the interface along any field there.", "check_against_measurements": {"summary": "The barriers were compared with published measurements on 249 pairs, whatever face was measured and with a pair's two barriers related by its measured gap, and were 0.45 eV off for electrons and 0.53 for holes (root mean square), with the largest misses on wide gaps. Their differences between two substrates under one metal beat predicting none, though for electrons only narrowly without the gaps of over 5 eV, but those between two metals on one substrate didn't: they were 0.44 eV off against 0.38, though 70% of those measured at 0.2 eV or more had the right sign. The works were compared with those of 62 pairs, mostly from liquid drops on ceramics or glass and then raised by 28% (the median by which the solid metals' calculated surface energies exceed their liquids' measured surface tensions), and were 0.76 J/m² too high on average, most of all on nitrides, SiC and diamond, and their differences were worse than predicting none (1.04 against 0.54 J/m²). The dipole is unchecked. Where two metals' barriers were calculated to differ by 0.65 eV or more, the measured difference was typically a third of that, so a ranking of metals is the calculation's, and may not hold in real contacts. The 25 electron barriers that were calculated at 0.6 eV or less, with 1.5 eV or more for holes, were 0.5 eV too low on average. About a fifth of the library was added after this comparison: most of its magnets, ordered alloys and semimetals, every crystal of over 24 atoms, and those with Pr, Nd or a noble gas. Eleven electron barriers with those metals, seven of them Cr's, were then 0.77 eV off, or 0.43 without Cr on BN, which was 2.2 eV too low. Three more were stopped unfinished.", "properties": {"electron barrier": {"bar": "missed, with an error in a change of substrate of 0.63 eV, against a bar of 0.40 and 1.31 for predicting no change", "least_change_taken_as_resolved": "0.65 eV"}, "hole barrier": {"bar": "missed, with an error in a change of substrate of 0.80 eV, against a bar of 0.40 and 1.71 for predicting no change", "least_change_taken_as_resolved": "0.8 eV"}}, "failed": {"a barrier's change between two metals on one substrate": "an error of 0.44 eV, against a bar of 0.40 and 0.38 for predicting no change", "work of separation": "an error in a change of 1.04 J/m², against a bar of 0.45 and 0.54 for predicting no change"}}, "known_limit": "Against measurements of liquid metals on crystals with a gap, this method's works of separation did worse than predicting no change. They are those of ideal, clean faces, and can be many times the measured ones, above all on diamond, SiC and nitrides. Our DFT code often warns that a k-mesh, which is shifted off Γ, lacks the crystal's symmetry. For 107 bulk crystals with that warning, the HSE06 gaps were within 0.1 eV of VASP's. Its effect on the slabs is untested.", "warnings": ["Nothing tests how far the two crystals would react in time, or whether this interface could be grown. Other faces, endings or oxygen contents can give very different values."], "substrate": {"formula": "CaF2", "space_group": "Fm-3m", "lattice_lengths_A": [5.427, 5.427, 5.427], "face": "(110)", "cells_in_the_ending": 1, "outer_planes_before_relaxing": "CaF₂, CaF₂ at 1.9 Å", "on_the_relaxed_bare_face": "each element's outermost atom lies at a depth of 0.0 Å for F and 0.2 Å for Ca", "hse06_gap_eV": 9.49, "r2scan_rvv10_gap_without_spin_orbit_coupling_eV": 7.94, "spin_orbit_coupling_included": false, "bare_ionisation_energy_eV": 8.78, "bare_electron_affinity_eV": -0.71}, "film": {"formula": "Pt5Se4", "space_group": "P2_1/c", "lattice_lengths_A": [6.603, 4.636, 11.174], "face": "(001)", "cells_in_the_ending": 1, "outer_planes_before_relaxing": "Pt, Se₂ at 0.3 Å, Pt₃ at 1.9 Å", "on_the_relaxed_bare_face": "each element's outermost atom lies at a depth of 0.0 Å for Pt and 0.0 Å for Se", "note": "The lattice lengths are the unstrained crystal's, and the bare levels the strained film's.", "bare_work_function_eV": 5.39}, "fit": "2 cells of Pt₅Se₄(001) on 3 of CaF₂(110), with [100] along [1-1-2], in 62.5 Å² and 144 atoms; the film is strained by +1.4% and +0.7% in the plane and −1.0% along its normal", "values": {"electron_barrier_eV": 5.14, "hole_barrier_eV": 4.36, "work_of_separation_J_per_m2": 0.43, "shortest_distance_across_A": 2.59, "interface_dipole_eV": 0.97}, "standard_errors": {}, "definitions": {"electron_barrier_eV": "The substrate's conduction edge less the Fermi level.", "hole_barrier_eV": "The Fermi level less the substrate's valence edge.", "work_of_separation_J_per_m2": "The energy to part the interface into two relaxed slabs, with the film still strained.", "shortest_distance_across_A": "The shortest distance between an atom of the substrate and one of the film.", "interface_dipole_eV": "How far joining raises the film's levels against the substrate's, from where a common vacuum level puts them."}, "search": ["the learned potential PET-MAD, with D3's dispersion, relaxed 32 placings, and has a work of separation of 0.54 J/m² for this one", "CaF₂ ends, before relaxing and in one cell of its face, in CaF₂, CaF₂ at 1.9 Å", "Pt₅Se₄ ends, before relaxing and in one cell of its face, in Pt, Se₂ at 0.3 Å, Pt₃ at 1.9 Å"], "other_endings": [], "bonding": "shortest distance across 2.59 Å (Pt–F, the film's atom first); contacts within 1.17 times their covalent radii and 0.7 Å of both atoms' shortest: Se–Ca 6.4 per nm² at 2.99–3.43 Å, Pt–Ca 3.2 per nm² at 3.31–3.38 Å", "structure": {"cell_A": [[3.837, 5.427, 0.0], [-7.675, 5.427, 0.0], [0.0, 0.0, 48.0]], "symbols": "Ca F F Ca F F Ca F F Ca F F Ca F F Ca F F Ca F F Ca F F Ca F F Ca F F Ca F F Ca F F Ca F F Ca F F Ca F F Ca F F Ca F F Ca F F Ca F F Ca F F Ca F F Ca F F Ca F F Ca F F Ca F F Ca F F Ca F F Ca F F Ca F F Ca F F Pt Se Se Pt Pt Pt Se Se Pt Pt Se Se Pt Pt Pt Se Se Pt Pt Se Se Pt Pt Pt Se Se Pt Pt Se Se Pt Pt Pt Se Se Pt Pt Se Se Pt Pt Pt Se Se Pt Pt Se Se Pt Pt Pt Se Se Pt", "substrate_atoms": 90, "positions_from_the_learned_potential_A": [[-1.92, 8.14, 7.23], [-3.83, 9.43, 7.05], [-3.83, 6.85, 7.04], [-3.84, 5.43, 8.9], [-1.92, 6.78, 9.0], [-5.75, 4.08, 9.0], [-1.92, 8.14, 10.92], [-3.84, 9.5, 10.88], [-3.84, 6.78, 10.88], [-3.84, 5.43, 12.81], [-1.92, 6.78, 12.81], [-5.76, 4.07, 12.81], [-1.92, 8.14, 14.73], [-3.84, 9.5, 14.73], [-3.84, 6.78, 14.73], [-3.84, 5.43, 16.65], [-1.92, 6.78, 16.65], [-5.76, 4.07, 16.65], [-1.92, 8.14, 18.57], [-3.84, 9.5, 18.57], [-3.84, 6.78, 18.57], [-3.84, 5.43, 20.48], [-1.92, 6.79, 20.51], [-1.92, 9.49, 20.51], [-1.92, 8.14, 22.5], [-3.8, 9.48, 22.4], [-3.73, 6.77, 22.46], [-3.84, 5.42, 24.28], [-1.83, 6.79, 24.63], [-2.0, 9.47, 24.62], [-5.75, 8.14, 7.23], [0.0, 4.0, 7.05], [0.0, 1.43, 7.04], [-7.67, 5.43, 8.9], [-5.75, 6.78, 9.0], [1.92, 4.08, 9.0], [-5.76, 8.14, 10.92], [0.0, 4.07, 10.88], [0.0, 1.35, 10.88], [0.0, 0.0, 12.81], [-5.76, 6.78, 12.81], [1.92, 4.07, 12.81], [-5.76, 8.14, 14.73], [0.0, 4.07, 14.73], [0.0, 1.36, 14.73], [-7.67, 5.43, 16.65], [-5.76, 6.78, 16.65], [1.92, 4.07, 16.65], [1.92, 2.71, 18.57], [0.0, 4.07, 18.57], [0.0, 1.36, 18.57], [-3.84, 10.85, 20.45], [-5.74, 6.78, 20.53], [1.94, 4.07, 20.49], [-5.74, 8.12, 22.44], [0.05, 4.05, 22.34], [-0.06, 1.37, 22.36], [3.82, 5.44, 24.17], [-5.76, 6.62, 24.13], [1.94, 4.09, 24.35], [-1.92, 2.71, 7.23], [-3.83, 4.0, 7.05], [0.0, 6.85, 7.04], [0.0, 5.43, 8.9], [1.92, 6.78, 9.0], [-1.92, 4.08, 9.0], [-1.92, 2.71, 10.92], [-3.84, 4.07, 10.88], [0.0, 6.78, 10.88], [0.0, 5.43, 12.81], [1.92, 6.78, 12.81], [-1.92, 4.07, 12.81], [-1.92, 2.71, 14.73], [-3.84, 4.07, 14.73], [0.0, 6.78, 14.73], [0.0, 5.43, 16.65], [1.92, 6.78, 16.65], [-1.92, 4.07, 16.65], [-1.92, 2.71, 18.57], [-3.84, 4.07, 18.57], [-0.0, 6.78, 18.57], [-0.0, 5.43, 20.45], [1.9, 6.78, 20.49], [-1.94, 4.07, 20.52], [-1.94, 2.73, 22.44], [-3.94, 4.08, 22.46], [-0.03, 6.81, 22.4], [0.02, 5.41, 24.15], [1.89, 6.75, 24.4], [-1.92, 4.22, 24.13], [-0.73, 7.17, 40.95], [-2.28, 2.53, 40.96], [0.81, 3.64, 40.85], [2.44, 6.31, 39.29], [-0.05, 5.31, 39.26], [-2.62, 4.46, 39.33], [-0.97, 7.1, 37.76], [-1.71, 2.76, 37.76], [0.59, 3.53, 37.44], [0.59, 7.61, 35.78], [-3.24, 4.62, 35.47], [0.57, 5.19, 35.4], [-1.34, 2.18, 33.92], [-1.34, 7.63, 33.9], [-1.33, 4.94, 33.87], [0.59, 7.36, 32.4], [0.56, 2.51, 32.33], [0.57, 4.94, 32.02], [-3.26, 3.6, 30.35], [-0.98, 4.43, 30.04], [2.13, 5.45, 30.03], [-0.06, 2.68, 28.53], [1.23, 7.24, 28.54], [-1.3, 6.32, 28.46], [-3.45, 3.49, 26.96], [-0.38, 4.59, 26.92], [1.92, 5.4, 26.83], [3.11, 4.45, 40.95], [-6.12, 5.24, 40.96], [-3.02, 6.36, 40.85], [-1.39, 9.02, 39.29], [-3.89, 8.02, 39.26], [1.22, 1.75, 39.33], [2.87, 4.39, 37.76], [-5.55, 5.47, 37.76], [-3.25, 6.25, 37.44], [-3.24, 10.32, 35.78], [0.6, 1.9, 35.47], [-3.26, 7.9, 35.4], [-5.18, 4.9, 33.92], [2.5, 4.92, 33.9], [-5.17, 7.65, 33.87], [-3.25, 10.08, 32.4], [-3.27, 5.22, 32.33], [-3.26, 7.66, 32.02], [0.58, 0.85, 30.35], [-4.8, 7.09, 30.04], [-1.7, 8.17, 30.02], [-3.89, 5.39, 28.47], [-2.58, 9.9, 28.5], [-5.12, 8.98, 28.5], [0.38, 0.79, 27.03], [-4.23, 7.33, 26.86], [-1.92, 8.12, 26.66]], "relaxed_positions_A": [[-1.92, 8.14, 7.23], [-3.83, 9.43, 7.05], [-3.83, 6.85, 7.04], [-3.84, 5.43, 8.9], [-1.92, 6.78, 9.0], [-5.75, 4.08, 9.0], [-1.92, 8.14, 10.92], [-3.84, 9.5, 10.88], [-3.84, 6.78, 10.88], [-3.84, 5.43, 12.81], [-1.92, 6.78, 12.81], [-5.76, 4.07, 12.81], [-1.92, 8.14, 14.73], [-3.84, 9.5, 14.73], [-3.84, 6.78, 14.73], [-3.84, 5.43, 16.65], [-1.92, 6.78, 16.65], [-5.76, 4.07, 16.65], [-1.92, 8.14, 18.57], [-3.84, 9.5, 18.57], [-3.84, 6.78, 18.57], [-3.84, 5.42, 20.48], [-1.92, 6.78, 20.49], [-1.92, 9.49, 20.49], [-1.92, 8.13, 22.49], [-3.8, 9.48, 22.38], [-3.77, 6.77, 22.4], [-3.83, 5.42, 24.23], [-1.88, 6.76, 24.44], [-1.97, 9.48, 24.56], [-5.75, 8.14, 7.23], [0.0, 4.0, 7.05], [0.0, 1.43, 7.04], [-7.67, 5.43, 8.9], [-5.75, 6.78, 9.0], [1.92, 4.08, 9.0], [-5.76, 8.14, 10.92], [0.0, 4.07, 10.88], [0.0, 1.35, 10.88], [0.0, 0.0, 12.81], [-5.76, 6.78, 12.81], [1.92, 4.07, 12.81], [-5.76, 8.14, 14.73], [0.0, 4.07, 14.73], [0.0, 1.36, 14.73], [-7.67, 5.43, 16.65], [-5.76, 6.78, 16.65], [1.92, 4.07, 16.65], [1.92, 2.71, 18.57], [0.0, 4.07, 18.57], [0.0, 1.36, 18.57], [-3.84, 10.85, 20.46], [-5.75, 6.78, 20.5], [1.94, 4.07, 20.48], [-5.74, 8.12, 22.43], [0.03, 4.04, 22.32], [-0.06, 1.36, 22.36], [3.83, 5.43, 24.16], [-5.76, 6.63, 24.13], [1.93, 4.1, 24.29], [-1.92, 2.71, 7.23], [-3.83, 4.0, 7.05], [0.0, 6.85, 7.04], [0.0, 5.43, 8.9], [1.92, 6.78, 9.0], [-1.92, 4.08, 9.0], [-1.92, 2.71, 10.92], [-3.84, 4.07, 10.88], [0.0, 6.78, 10.88], [0.0, 5.43, 12.81], [1.92, 6.78, 12.81], [-1.92, 4.07, 12.81], [-1.92, 2.71, 14.73], [-3.84, 4.07, 14.73], [0.0, 6.78, 14.73], [0.0, 5.43, 16.65], [1.92, 6.78, 16.65], [-1.92, 4.07, 16.65], [-1.92, 2.71, 18.57], [-3.84, 4.07, 18.57], [0.0, 6.78, 18.57], [-0.0, 5.42, 20.45], [1.9, 6.78, 20.47], [-1.94, 4.06, 20.5], [-1.94, 2.71, 22.44], [-3.92, 4.07, 22.42], [-0.01, 6.79, 22.36], [-0.0, 5.4, 24.12], [1.88, 6.72, 24.37], [-1.93, 4.16, 24.15], [-0.71, 7.22, 41.04], [-2.26, 2.58, 41.05], [0.83, 3.69, 40.94], [2.46, 6.36, 39.39], [-0.03, 5.36, 39.35], [-2.6, 4.51, 39.42], [-0.95, 7.15, 37.85], [-1.69, 2.8, 37.85], [0.61, 3.58, 37.53], [0.61, 7.66, 35.87], [-3.22, 4.67, 35.56], [0.6, 5.24, 35.49], [-1.32, 2.23, 34.01], [-1.32, 7.68, 33.99], [-1.31, 4.98, 33.97], [0.61, 7.41, 32.49], [0.58, 2.56, 32.42], [0.59, 4.99, 32.11], [-3.24, 3.65, 30.44], [-0.95, 4.46, 30.13], [2.15, 5.52, 30.12], [-0.03, 2.72, 28.61], [1.25, 7.27, 28.63], [-1.27, 6.36, 28.57], [-3.44, 3.51, 27.06], [-0.37, 4.66, 26.99], [1.94, 5.43, 26.88], [3.13, 4.5, 41.04], [-6.1, 5.29, 41.05], [-3.0, 6.4, 40.94], [-1.37, 9.07, 39.39], [-3.87, 8.07, 39.35], [1.24, 1.8, 39.42], [2.89, 4.43, 37.85], [-5.53, 5.52, 37.85], [-3.23, 6.29, 37.53], [-3.22, 10.37, 35.87], [0.62, 1.95, 35.56], [-3.24, 7.95, 35.49], [-5.16, 4.95, 34.01], [2.52, 4.97, 33.99], [-5.15, 7.7, 33.97], [-3.23, 10.13, 32.49], [-3.25, 5.27, 32.42], [-3.24, 7.7, 32.11], [0.6, 0.92, 30.45], [-4.78, 7.14, 30.11], [-1.69, 8.23, 30.11], [-3.87, 5.44, 28.56], [-2.58, 9.96, 28.62], [-5.1, 9.04, 28.59], [0.4, 0.82, 27.1], [-4.2, 7.39, 26.93], [-1.89, 8.15, 26.78]], "largest_force_eV_per_A": 0.073}, "run_times": ["structure search with the learned potential PET-MAD and D3 (144 atoms): 304 s on 16 vCPUs (AMD EPYC).", "r²SCAN+rVV10 potentials and edges of a bulk crystal in our DFT code (3 atoms): 9 s on 16 vCPUs (Intel Xeon).", "HSE06 band edges of a bulk crystal in our DFT code (3 atoms): 5 s on 16 vCPUs (Intel Xeon).", "r²SCAN+rVV10 relaxation of a slab in our DFT code, 3 runs (54 to 144 atoms): 72 to 794 s each on 16 vCPUs (AMD EPYC, Intel Xeon).", "r²SCAN+rVV10 single point of a slab in our DFT code, 3 runs (54 to 144 atoms): 132 to 506 s each on 16 vCPUs (AMD EPYC, Intel Xeon)."]}